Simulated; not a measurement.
{"series": "Pairs of Cu on a site of Zn with a defect between the sites in wurtzite ZnO, at the charge +1", "what_changes": "the partner", "about": "These values are gathered from the members' own records, and the series may have further members that aren't given here. A pair of members is compared in the methods that have both. The methods disagree on it if two put it in opposite orders, each by more than any stated margin, and it's otherwise too close to tell if one is within that margin. Signs are counted likewise. A percentage is null where the mean size is within the margin. Agreement between methods doesn't show that they're right.", "quantities": [{"quantity": "the relaxation volume with the Fermi level tied to the conduction band's edge, in Å³", "methods_and_checks": ["Plane-wave PAW DFT, from supercells' stresses, with each method on its own lattice. Against measurements, and as a share of their mean size, HSE06 missed the volumes of 12 dopants in Si, Ge, GaAs and diamond by 20% on average, the pressure shifts of 16 levels in Si, Ge, GaAs and InP by 19%, and the traceless dipoles of 6 defects in Si and diamond by 26%, with every clear sign right. Most of those levels' shifts are largely the band's own. No other host was checked, and so no oxide or nitride."], "members": [{"member": "an interstitial H", "HSE06": 10.7, "DD-r²SCAN": 10.2, "r²SCAN": 9.6}, {"member": "an interstitial Li", "HSE06": 8.2, "DD-r²SCAN": 7.6, "r²SCAN": 7.3}, {"member": "an interstitial Zn", "HSE06": 18.8, "DD-r²SCAN": 17.9, "r²SCAN": 17.9}], "agreement": {"margin": 0.7, "all methods": {"on_each_member's_sign": {"agree": 3, "disagree": 0}, "on_each_pair's_order": {"agree": 3, "disagree": 0}}, "DD-r²SCAN against HSE06": {"on_each_member's_sign": {"agree": 3, "disagree": 0}, "on_each_pair's_order": {"agree": 3, "disagree": 0}, "mean_difference": -0.667, "mean_absolute_difference_as_percent_of_the_mean_size": 5.3, "mean_absolute_difference_in_changes_between_members_as_percent_of_their_mean_size": 3.8}, "r²SCAN against HSE06": {"on_each_member's_sign": {"agree": 3, "disagree": 0}, "on_each_pair's_order": {"agree": 3, "disagree": 0}, "mean_difference": -0.967, "mean_absolute_difference_as_percent_of_the_mean_size": 7.7, "mean_absolute_difference_in_changes_between_members_as_percent_of_their_mean_size": 1.9}}}]}